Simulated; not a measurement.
{"material": "P4₂/mnm SnO₂(100) on Ia-3 Sc₂O₃(100)", "family": "junctions of semiconductors and insulators", "design": {"substrate": "Sc2O3", "film": "SnO2", "fit": 1}, "method": "One abrupt interface between two stoichiometric slabs in vacuum, at 0 K, with the film strained to the substrate. Indices are on the axes of each space group's standard setting. Each crystal was relaxed beforehand in r²SCAN+rVV10 in VASP. The learned potential PET-MAD ranked its faces and endings, and with D3 chose the arrangement, and but for magnetic metals and some other magnets set the film's thinning and inner displacements and each slab's far face, which DFT holds as they are. r²SCAN+rVV10 in our DFT code (PAW, 480 eV, dipole correction) relaxed up to 6 Å on each side of the interface, and the same atoms of each slab alone, for up to three pairs of endings. The values are those of the pair with the highest work of separation less the cost of its two cuts, which is the potential's less what the bare slabs gain in DFT. Band edges are those of the unstrained bulk crystals in HSE06, plus any spin–orbit shift from r²SCAN in VASP, lined up by the atoms' potentials in each slab's middle, and followed to the interface along any field there.", "check_against_measurements": {"summary": "The valence offsets were compared with published measurements on 103 pairs, whatever face was measured, and the conduction offsets on 40, many of them derived from measured gaps. They were 0.91 and 0.93 eV off (root mean square). Half of the valence offsets were within 0.38 eV, but 19 missed by over 1 eV, and the worst by 3.9 eV. Sorted afterwards, those with a face that is said to be made neutral by a partly filled plane, or with a warning of a field, did no better than predicting no change, and those with a gap of over 6 eV were about 1.2 eV off. The work and the dipole are unchecked. About a fifth of the library was added after this comparison: most of its magnets, ordered alloys and semimetals, every crystal of over 24 atoms, and those with Pr, Nd or a noble gas.", "properties": {"valence offset": {"bar": "missed, with a mean error in a change of 0.92 eV, against a bar of 0.35 and 1.76 for predicting no change", "least_change_taken_as_resolved": "0.95 eV"}, "conduction offset": {"bar": "missed, with a mean error in a change of 0.70 eV, against a bar of 0.35 and 1.42 for predicting no change", "least_change_taken_as_resolved": "0.95 eV"}}}, "warnings": ["Only those faces of Sc₂O₃ that have small cells were tried, so it may have one of lower energy.", "Nothing tests how far the two crystals would react in time, or whether this interface could be grown. Other faces, endings or oxygen contents can give very different values."], "caution": "Some of these results are doubtful; see the notes after them.", "substrate": {"formula": "Sc2O3", "space_group": "Ia-3", "lattice_lengths_A": [9.841, 9.841, 9.841], "face": "(100)", "cells_in_the_ending": 1, "outer_planes_before_relaxing": "O₂, Sc₂ at 1.2 Å, Sc₂ at 1.5 Å, O₆ at 2.3 Å (the cut goes through a plane of O₈, and leaves it partly filled, with O₂)", "on_the_relaxed_bare_face": "each element's outermost atom lies at a depth of 0.0 Å for O and 1.1 Å for Sc", "hse06_gap_eV": 5.69, "r2scan_rvv10_gap_without_spin_orbit_coupling_eV": 4.42, "spin_orbit_coupling_included": false, "bare_ionisation_energy_eV": 7.9, "bare_electron_affinity_eV": 2.22}, "film": {"formula": "SnO2", "space_group": "P4_2/mnm", "lattice_lengths_A": [4.752, 4.752, 3.205], "face": "(100)", "cells_in_the_ending": 1, "outer_planes_before_relaxing": "O, Sn at 0.9 Å, O at 1.8 Å, O at 2.4 Å", "on_the_relaxed_bare_face": "each element's outermost atom lies at a depth of 0.0 Å for O and 1.0 Å for Sn", "note": "The lattice lengths are the unstrained crystal's, and the bare levels the strained film's.", "hse06_gap_eV": 2.85, "r2scan_rvv10_gap_without_spin_orbit_coupling_eV": 1.75, "spin_orbit_coupling_included": true, "bare_ionisation_energy_eV": 9.25, "bare_electron_affinity_eV": 6.4}, "fit": "6 cells of SnO₂(100) on 1 of Sc₂O₃(100), with [010] along [001], in 96.9 Å² and 304 atoms; the film is strained by +3.5% and +2.4% in the plane and −3.8% along its normal", "values": {"valence_offset_eV": -0.82, "conduction_offset_eV": -3.66, "work_of_separation_J_per_m2": 1.28, "shortest_distance_across_A": 1.97, "interface_dipole_eV": 0.52, "alignment": "staggered (type II), with the lower conduction edge in SnO₂ and the higher valence edge in Sc₂O₃"}, "standard_errors": {"work_of_separation_J_per_m2": 0.02, "valence_offset_eV": 0.61, "conduction_offset_eV": 0.61, "interface_dipole_eV": 0.23}, "definitions": {"valence_offset_eV": "The film's valence edge less the substrate's.", "conduction_offset_eV": "The film's conduction edge less the substrate's.", "work_of_separation_J_per_m2": "The energy to part the interface into two relaxed slabs, with the film still strained.", "shortest_distance_across_A": "The shortest distance between an atom of the substrate and one of the film.", "interface_dipole_eV": "How far joining raises the film's levels against the substrate's, from where a common vacuum level puts them.", "standard_errors": "Rough allowances for tied endings, a field in a slab, charge in r²SCAN's bands or a semimetal's gap on the k-mesh. They aren't statistical, and leave out the method's own error."}, "search": ["the learned potential PET-MAD, with D3's dispersion, relaxed 48 placings of 2 pairs of endings, and has a work of separation of 1.35 J/m² for this one", "Sc₂O₃ ends, before relaxing and in one cell of its face, in O₂, Sc₂ at 1.2 Å, Sc₂ at 1.5 Å, O₆ at 2.3 Å (the cut goes through a plane of O₈, and leaves it partly filled, with O₂)", "SnO₂ ends, before relaxing and in one cell of its face, in O, Sn at 0.9 Å, O at 1.8 Å, O at 2.4 Å"], "other_endings": ["in the same DFT with Sc₂O₃ ending in O, Sc₂ at 1.2 Å, Sc₂ at 1.5 Å, O₇ at 2.3 Å (the cut goes through a plane of O₈, and leaves it partly filled, with O), which ranks 0.15 J/m² behind: valence offset −2.04 eV, conduction offset −4.87 eV, dipole +0.99 eV and work of separation 1.24 J/m², with a bare ionisation energy of 6.22 eV for Sc₂O₃ and Sn–O nearest across (its joined cell's furthest atom, of O, moved 0.66 Å; less sure, for a field in a slab)", "another pair of endings ties with the first, in this ranking or in the potential's alone, so its values could have come first"], "bonding": "shortest distance across 1.97 Å (Sn–O, the film's atom first); contacts within 1.17 times their covalent radii and 0.7 Å of both atoms' shortest: Sn–O 2.1 per nm² at 1.97–2.03 Å, O–Sc 4.1 per nm² at 2.09–2.73 Å", "structure": {"cell_A": [[9.841, 0.0, 0.0], [0.0, 9.841, 0.0], [0.0, 0.0, 53.76]], "symbols": "O O Sc Sc Sc Sc O O O O O O O O O O Sc Sc Sc Sc Sc Sc Sc Sc O O O O O O O O O O O O Sc Sc Sc Sc Sc Sc Sc Sc O O O O O O O O O O O O Sc Sc Sc Sc Sc Sc Sc Sc O O O O O O O O O O O O Sc Sc Sc Sc Sc Sc Sc Sc O O O O O O O O O O O O Sc Sc Sc Sc Sc Sc Sc Sc O O O O O O O O O O O O Sc Sc Sc Sc Sc Sc Sc Sc O O O O O O O O O O O O Sc Sc Sc Sc Sc Sc Sc Sc O O O O O O O O O O Sc Sc Sc Sc O O O Sn O O Sn O O Sn O O Sn O O Sn O O Sn O O Sn O O Sn O O Sn O O Sn O O Sn O O Sn O O Sn O O Sn O O Sn O O Sn O O Sn O O Sn O O Sn O O Sn O O Sn O O Sn O O Sn O O Sn O O Sn O O Sn O O Sn O O Sn O O Sn O O Sn O O Sn O O Sn O O Sn O O Sn O O Sn O O Sn O O Sn O O Sn O O Sn O O Sn O O Sn O O Sn O O Sn O O Sn O O Sn O O Sn O O Sn O O Sn O", "substrate_atoms": 160, "positions_from_the_learned_potential_A": [[8.49, 6.12, 6.72], [6.27, 3.73, 6.72], [5.44, 2.52, 7.88], [9.33, 7.32, 7.88], [2.46, 0.0, 8.29], [7.38, 4.93, 7.84], [1.29, 8.14, 8.57], [8.74, 3.51, 8.87], [6.02, 6.34, 8.87], [3.63, 1.71, 8.57], [8.37, 8.75, 8.87], [6.4, 1.09, 8.87], [6.05, 3.67, 9.39], [1.22, 0.99, 9.37], [8.71, 6.17, 9.39], [3.7, 8.85, 9.38], [7.26, 7.45, 10.04], [7.51, 2.39, 10.04], [2.5, 2.33, 10.24], [2.43, 7.51, 10.24], [5.04, 0.36, 10.15], [9.57, 4.61, 10.26], [9.73, 9.48, 10.15], [5.19, 5.23, 10.26], [8.82, 1.15, 11.13], [3.82, 3.74, 11.07], [5.95, 8.69, 11.13], [1.11, 6.1, 11.07], [3.43, 1.07, 11.45], [1.5, 8.77, 11.45], [6.5, 6.04, 11.53], [8.26, 3.8, 11.53], [3.78, 6.43, 11.38], [6.12, 1.5, 11.58], [8.65, 8.34, 11.58], [1.14, 3.41, 11.38], [2.46, 4.92, 12.19], [7.38, 9.84, 12.28], [9.48, 2.45, 12.61], [0.32, 7.38, 12.61], [5.28, 7.4, 12.61], [4.6, 2.46, 12.6], [7.38, 4.92, 13.01], [2.46, 0.0, 12.98], [6.09, 3.4, 13.67], [3.75, 8.32, 13.67], [1.17, 1.52, 13.67], [8.67, 6.44, 13.67], [6.44, 8.78, 13.77], [8.32, 1.07, 13.77], [3.4, 3.85, 13.77], [1.52, 5.99, 13.77], [1.07, 8.67, 14.13], [5.99, 6.09, 14.13], [3.85, 1.17, 14.13], [8.78, 3.75, 14.13], [2.46, 2.46, 15.06], [2.46, 7.38, 15.06], [7.38, 7.38, 15.06], [7.38, 2.46, 15.06], [0.0, 5.27, 15.06], [4.92, 9.49, 15.06], [4.92, 4.57, 15.06], [0.0, 0.35, 15.06], [3.85, 6.09, 16.0], [8.78, 8.67, 16.0], [1.07, 3.75, 16.0], [5.99, 1.17, 16.0], [8.32, 5.99, 16.35], [6.44, 3.85, 16.35], [1.52, 1.07, 16.35], [3.4, 8.78, 16.35], [8.67, 1.52, 16.46], [1.17, 6.44, 16.46], [3.75, 3.4, 16.46], [6.09, 8.32, 16.46], [7.38, 0.0, 17.17], [2.46, 4.92, 17.17], [4.57, 7.38, 17.52], [5.27, 2.46, 17.52], [0.35, 2.46, 17.52], [9.49, 7.38, 17.52], [2.46, 0.0, 17.88], [7.38, 4.92, 17.88], [1.17, 8.32, 18.59], [8.67, 3.4, 18.59], [6.09, 6.44, 18.59], [3.75, 1.52, 18.59], [1.52, 3.85, 18.69], [3.4, 5.99, 18.69], [8.32, 8.78, 18.69], [6.44, 1.07, 18.69], [5.99, 3.75, 19.05], [1.07, 1.17, 19.05], [8.78, 6.09, 19.05], [3.85, 8.67, 19.05], [7.38, 7.38, 19.98], [7.38, 2.46, 19.98], [2.46, 2.46, 19.98], [2.46, 7.38, 19.98], [4.92, 0.35, 19.98], [0.0, 4.57, 19.98], [0.0, 9.49, 19.98], [4.92, 5.27, 19.98], [8.78, 1.17, 20.92], [3.85, 3.75, 20.92], [5.99, 8.67, 20.92], [1.07, 6.09, 20.92], [3.4, 1.07, 21.28], [1.52, 8.78, 21.28], [6.44, 5.99, 21.28], [8.32, 3.85, 21.28], [3.75, 6.44, 21.38], [6.09, 1.52, 21.38], [8.67, 8.32, 21.38], [1.17, 3.4, 21.38], [2.46, 4.92, 22.04], [7.39, 0.0, 22.07], [9.52, 2.45, 22.47], [0.36, 7.4, 22.46], [5.23, 7.39, 22.45], [4.56, 2.46, 22.48], [7.37, 4.89, 22.87], [2.46, 0.01, 22.81], [6.05, 3.41, 23.7], [3.74, 8.36, 23.45], [1.2, 1.53, 23.55], [8.69, 6.39, 23.64], [6.43, 8.78, 23.57], [8.35, 1.04, 23.57], [3.33, 3.84, 23.55], [1.58, 6.02, 23.51], [1.04, 8.7, 23.91], [5.99, 6.1, 23.96], [3.9, 1.19, 23.95], [8.75, 3.71, 23.97], [2.58, 2.41, 25.1], [2.34, 7.45, 24.98], [7.33, 7.51, 24.78], [7.42, 2.24, 24.84], [0.25, 5.19, 24.78], [4.9, 9.53, 24.9], [4.65, 4.65, 24.84], [0.11, 0.38, 24.98], [3.78, 6.19, 25.84], [8.65, 8.76, 25.62], [1.09, 3.72, 25.89], [6.19, 0.98, 25.77], [1.51, 1.11, 26.29], [3.42, 8.87, 26.06], [8.72, 1.57, 26.28], [1.06, 6.36, 26.08], [3.79, 3.56, 26.19], [6.12, 8.16, 26.34], [7.49, 9.68, 26.86], [2.45, 5.06, 27.15], [4.28, 7.65, 27.26], [0.54, 2.42, 27.37], [1.82, 3.57, 28.48], [2.55, 6.88, 28.19], [1.57, 3.56, 47.04], [1.01, 1.92, 46.02], [9.75, 3.56, 45.14], [2.47, 1.92, 44.6], [3.4, 3.56, 43.7], [9.24, 1.92, 42.78], [1.86, 3.57, 42.34], [0.95, 1.93, 41.41], [0.05, 3.57, 40.48], [2.51, 1.92, 40.06], [3.41, 3.57, 39.13], [9.23, 1.93, 38.19], [1.85, 3.57, 37.78], [0.95, 1.93, 36.84], [0.05, 3.57, 35.91], [2.51, 1.92, 35.49], [3.41, 3.57, 34.56], [9.24, 1.93, 33.59], [1.85, 3.57, 33.2], [0.99, 1.94, 32.28], [0.03, 3.59, 31.35], [2.43, 1.84, 30.86], [3.38, 3.44, 29.79], [8.98, 2.04, 28.98], [6.49, 3.56, 47.04], [5.93, 1.92, 46.02], [4.83, 3.56, 45.14], [7.39, 1.92, 44.6], [8.32, 3.56, 43.7], [4.32, 1.92, 42.78], [6.78, 3.57, 42.34], [5.87, 1.93, 41.41], [4.97, 3.57, 40.48], [7.43, 1.92, 40.06], [8.33, 3.57, 39.13], [4.3, 1.93, 38.19], [6.77, 3.57, 37.78], [5.87, 1.93, 36.84], [4.97, 3.57, 35.91], [7.43, 1.92, 35.49], [8.33, 3.57, 34.56], [4.3, 1.92, 33.64], [6.79, 3.57, 33.16], [5.82, 1.95, 32.3], [4.9, 3.53, 31.34], [7.28, 2.02, 30.83], [8.37, 3.7, 30.04], [4.22, 1.76, 28.98], [1.57, 0.28, 47.04], [1.01, 8.48, 46.02], [9.75, 0.28, 45.14], [2.47, 8.48, 44.6], [3.4, 0.28, 43.7], [9.24, 8.48, 42.78], [1.86, 0.29, 42.34], [0.95, 8.49, 41.41], [0.05, 0.28, 40.48], [2.51, 8.49, 40.06], [3.41, 0.28, 39.13], [9.23, 8.49, 38.19], [1.85, 0.29, 37.78], [0.95, 8.49, 36.84], [0.05, 0.28, 35.91], [2.51, 8.49, 35.49], [3.41, 0.28, 34.56], [9.23, 8.48, 33.59], [1.86, 0.27, 33.19], [0.97, 8.49, 32.25], [0.05, 0.29, 31.3], [2.44, 8.5, 30.79], [3.57, 0.23, 30.02], [8.38, 8.81, 28.69], [6.49, 0.28, 47.04], [5.93, 8.48, 46.02], [4.83, 0.28, 45.14], [7.39, 8.48, 44.6], [8.32, 0.28, 43.7], [4.32, 8.48, 42.78], [6.78, 0.29, 42.34], [5.87, 8.49, 41.41], [4.97, 0.28, 40.48], [7.43, 8.49, 40.06], [8.33, 0.28, 39.13], [4.3, 8.49, 38.19], [6.77, 0.29, 37.78], [5.87, 8.49, 36.84], [4.97, 0.28, 35.91], [7.43, 8.49, 35.49], [8.33, 0.28, 34.56], [4.31, 8.49, 33.64], [6.83, 0.3, 33.16], [5.87, 8.45, 32.33], [5.02, 0.26, 31.42], [7.42, 8.48, 30.97], [8.3, 0.39, 30.13], [4.48, 8.48, 29.12], [1.57, 6.84, 47.04], [1.01, 5.2, 46.02], [9.75, 6.84, 45.14], [2.47, 5.2, 44.6], [3.4, 6.84, 43.7], [9.24, 5.2, 42.78], [1.86, 6.85, 42.34], [0.95, 5.21, 41.41], [0.05, 6.85, 40.48], [2.51, 5.2, 40.06], [3.41, 6.85, 39.13], [9.23, 5.21, 38.19], [1.85, 6.85, 37.78], [0.95, 5.21, 36.84], [0.05, 6.85, 35.91], [2.51, 5.2, 35.49], [3.41, 6.85, 34.56], [9.24, 5.22, 33.6], [1.86, 6.87, 33.16], [0.98, 5.22, 32.26], [0.07, 6.89, 31.21], [2.45, 5.16, 30.89], [3.41, 6.74, 29.97], [8.79, 5.3, 28.81], [6.49, 6.84, 47.04], [5.93, 5.2, 46.02], [4.83, 6.84, 45.14], [7.39, 5.2, 44.6], [8.32, 6.84, 43.7], [4.32, 5.2, 42.78], [6.78, 6.85, 42.34], [5.87, 5.21, 41.41], [4.97, 6.85, 40.48], [7.43, 5.2, 40.06], [8.33, 6.85, 39.13], [4.3, 5.21, 38.19], [6.77, 6.85, 37.78], [5.87, 5.21, 36.84], [4.97, 6.85, 35.91], [7.43, 5.2, 35.49], [8.33, 6.85, 34.56], [4.29, 5.2, 33.63], [6.77, 6.81, 33.2], [5.8, 5.18, 32.25], [4.93, 6.84, 31.37], [7.31, 5.27, 30.87], [8.33, 6.92, 29.94], [4.23, 5.08, 28.94]], "relaxed_positions_A": [[8.49, 6.12, 6.72], [6.27, 3.73, 6.72], [5.44, 2.52, 7.88], [9.33, 7.32, 7.88], [2.46, 0.0, 8.29], [7.38, 4.93, 7.84], [1.29, 8.14, 8.57], [8.74, 3.51, 8.87], [6.02, 6.34, 8.87], [3.63, 1.71, 8.57], [8.37, 8.75, 8.87], [6.4, 1.09, 8.87], [6.05, 3.67, 9.39], [1.22, 0.99, 9.37], [8.71, 6.17, 9.39], [3.7, 8.85, 9.38], [7.26, 7.45, 10.04], [7.51, 2.39, 10.04], [2.5, 2.33, 10.24], [2.43, 7.51, 10.24], [5.04, 0.36, 10.15], [9.57, 4.61, 10.26], [9.73, 9.48, 10.15], [5.19, 5.23, 10.26], [8.82, 1.15, 11.13], [3.82, 3.74, 11.07], [5.95, 8.69, 11.13], [1.11, 6.1, 11.07], [3.43, 1.07, 11.45], [1.5, 8.77, 11.45], [6.5, 6.04, 11.53], [8.26, 3.8, 11.53], [3.78, 6.43, 11.38], [6.12, 1.5, 11.58], [8.65, 8.34, 11.58], [1.14, 3.41, 11.38], [2.46, 4.92, 12.19], [7.38, 9.84, 12.28], [9.48, 2.45, 12.61], [0.32, 7.38, 12.61], [5.28, 7.4, 12.61], [4.6, 2.46, 12.6], [7.38, 4.92, 13.01], [2.46, 0.0, 12.98], [6.09, 3.4, 13.67], [3.75, 8.32, 13.67], [1.17, 1.52, 13.67], [8.67, 6.44, 13.67], [6.44, 8.78, 13.77], [8.32, 1.07, 13.77], [3.4, 3.85, 13.77], [1.52, 5.99, 13.77], [1.07, 8.67, 14.13], [5.99, 6.09, 14.13], [3.85, 1.17, 14.13], [8.78, 3.75, 14.13], [2.46, 2.46, 15.06], [2.46, 7.38, 15.06], [7.38, 7.38, 15.06], [7.38, 2.46, 15.06], [0.0, 5.27, 15.06], [4.92, 9.49, 15.06], [4.92, 4.57, 15.06], [0.0, 0.35, 15.06], [3.85, 6.09, 16.0], [8.78, 8.67, 16.0], [1.07, 3.75, 16.0], [5.99, 1.17, 16.0], [8.32, 5.99, 16.35], [6.44, 3.85, 16.35], [1.52, 1.07, 16.35], [3.4, 8.78, 16.35], [8.67, 1.52, 16.46], [1.17, 6.44, 16.46], [3.75, 3.4, 16.46], [6.09, 8.32, 16.46], [7.38, 0.0, 17.17], [2.46, 4.92, 17.17], [4.57, 7.38, 17.52], [5.27, 2.46, 17.52], [0.35, 2.46, 17.52], [9.49, 7.38, 17.52], [2.46, 0.0, 17.88], [7.38, 4.92, 17.88], [1.17, 8.32, 18.59], [8.67, 3.4, 18.59], [6.09, 6.44, 18.59], [3.75, 1.52, 18.59], [1.52, 3.85, 18.69], [3.4, 5.99, 18.69], [8.32, 8.78, 18.69], [6.44, 1.07, 18.69], [5.99, 3.75, 19.05], [1.07, 1.17, 19.05], [8.78, 6.09, 19.05], [3.85, 8.67, 19.05], [7.38, 7.38, 19.98], [7.38, 2.46, 19.98], [2.46, 2.46, 19.98], [2.46, 7.38, 19.98], [4.92, 0.35, 19.98], [0.0, 4.57, 19.98], [0.0, 9.49, 19.98], [4.92, 5.27, 19.98], [8.78, 1.17, 20.92], [3.85, 3.75, 20.92], [5.99, 8.67, 20.92], [1.07, 6.09, 20.92], [3.4, 1.07, 21.28], [1.52, 8.78, 21.28], [6.44, 5.99, 21.28], [8.32, 3.85, 21.28], [3.75, 6.44, 21.38], [6.09, 1.52, 21.38], [8.67, 8.32, 21.38], [1.17, 3.4, 21.38], [2.46, 4.92, 22.03], [7.39, -0.0, 22.06], [9.52, 2.45, 22.45], [0.36, 7.4, 22.44], [5.24, 7.39, 22.44], [4.56, 2.46, 22.46], [7.37, 4.89, 22.86], [2.46, 0.01, 22.8], [6.05, 3.41, 23.71], [3.74, 8.35, 23.46], [1.2, 1.54, 23.54], [8.69, 6.39, 23.64], [6.43, 8.77, 23.57], [8.35, 1.04, 23.57], [3.33, 3.84, 23.56], [1.59, 6.03, 23.52], [1.04, 8.7, 23.92], [5.98, 6.1, 23.97], [3.89, 1.19, 23.95], [8.75, 3.71, 23.98], [2.57, 2.42, 25.06], [2.35, 7.46, 24.97], [7.33, 7.5, 24.78], [7.43, 2.26, 24.84], [0.24, 5.2, 24.76], [4.9, 9.53, 24.89], [4.65, 4.65, 24.83], [0.1, 0.38, 24.95], [3.78, 6.19, 25.85], [8.64, 8.77, 25.61], [1.08, 3.73, 25.89], [6.21, 0.97, 25.76], [1.51, 1.11, 26.27], [3.42, 8.86, 26.08], [8.72, 1.58, 26.3], [1.05, 6.36, 26.08], [3.78, 3.57, 26.19], [6.13, 8.14, 26.36], [7.5, 9.69, 26.85], [2.41, 5.05, 27.09], [4.31, 7.63, 27.24], [0.54, 2.4, 27.32], [1.83, 3.57, 28.49], [2.57, 6.84, 28.21], [1.57, 3.56, 47.04], [1.01, 1.92, 46.01], [9.75, 3.56, 45.14], [2.47, 1.92, 44.6], [3.4, 3.56, 43.69], [9.24, 1.92, 42.78], [1.85, 3.56, 42.33], [0.94, 1.92, 41.41], [0.05, 3.56, 40.47], [2.51, 1.92, 40.06], [3.4, 3.56, 39.12], [9.22, 1.92, 38.19], [1.84, 3.56, 37.77], [0.94, 1.92, 36.84], [0.05, 3.56, 35.9], [2.51, 1.92, 35.49], [3.4, 3.56, 34.55], [9.25, 1.92, 33.6], [1.85, 3.56, 33.22], [1.0, 1.93, 32.28], [0.02, 3.59, 31.36], [2.43, 1.83, 30.86], [3.39, 3.44, 29.77], [9.0, 2.03, 29.01], [6.49, 3.56, 47.04], [5.93, 1.92, 46.01], [4.83, 3.56, 45.14], [7.39, 1.92, 44.6], [8.32, 3.56, 43.69], [4.32, 1.92, 42.78], [6.77, 3.56, 42.33], [5.86, 1.92, 41.41], [4.97, 3.56, 40.47], [7.43, 1.92, 40.06], [8.33, 3.56, 39.12], [4.3, 1.92, 38.19], [6.76, 3.56, 37.77], [5.86, 1.92, 36.84], [4.97, 3.56, 35.9], [7.43, 1.92, 35.49], [8.33, 3.56, 34.55], [4.31, 1.91, 33.66], [6.79, 3.57, 33.18], [5.82, 1.94, 32.3], [4.89, 3.52, 31.37], [7.28, 2.0, 30.83], [8.38, 3.69, 30.03], [4.25, 1.75, 29.01], [1.57, 0.28, 47.04], [1.01, 8.48, 46.01], [9.75, 0.28, 45.14], [2.47, 8.48, 44.6], [3.4, 0.28, 43.69], [9.24, 8.48, 42.78], [1.85, 0.28, 42.33], [0.94, 8.48, 41.41], [0.05, 0.28, 40.47], [2.51, 8.48, 40.06], [3.4, 0.28, 39.12], [9.22, 8.48, 38.19], [1.84, 0.28, 37.77], [0.94, 8.48, 36.84], [0.05, 0.28, 35.9], [2.51, 8.48, 35.49], [3.4, 0.28, 34.55], [9.24, 8.48, 33.6], [1.85, 0.27, 33.2], [0.97, 8.49, 32.25], [0.04, 0.29, 31.32], [2.44, 8.5, 30.81], [3.58, 0.21, 30.02], [8.42, 8.8, 28.71], [6.49, 0.28, 47.04], [5.93, 8.48, 46.01], [4.83, 0.28, 45.14], [7.39, 8.48, 44.6], [8.32, 0.28, 43.69], [4.32, 8.48, 42.78], [6.77, 0.28, 42.33], [5.86, 8.48, 41.41], [4.97, 0.28, 40.47], [7.43, 8.48, 40.06], [8.33, 0.28, 39.12], [4.3, 8.48, 38.19], [6.76, 0.28, 37.77], [5.86, 8.48, 36.84], [4.97, 0.28, 35.9], [7.43, 8.48, 35.49], [8.33, 0.28, 34.55], [4.31, 8.48, 33.65], [6.82, 0.3, 33.18], [5.87, 8.45, 32.34], [5.0, 0.25, 31.45], [7.41, 8.48, 30.98], [8.3, 0.39, 30.13], [4.49, 8.46, 29.16], [1.57, 6.84, 47.04], [1.01, 5.2, 46.01], [9.75, 6.84, 45.14], [2.47, 5.2, 44.6], [3.4, 6.84, 43.69], [9.24, 5.2, 42.78], [1.85, 6.84, 42.33], [0.94, 5.2, 41.41], [0.05, 6.84, 40.47], [2.51, 5.2, 40.06], [3.4, 6.84, 39.12], [9.22, 5.2, 38.19], [1.84, 6.84, 37.77], [0.94, 5.2, 36.84], [0.05, 6.84, 35.9], [2.51, 5.2, 35.49], [3.4, 6.84, 34.55], [9.25, 5.22, 33.6], [1.85, 6.86, 33.18], [0.98, 5.21, 32.26], [0.05, 6.89, 31.22], [2.45, 5.16, 30.92], [3.43, 6.72, 29.97], [8.79, 5.3, 28.82], [6.49, 6.84, 47.04], [5.93, 5.2, 46.01], [4.83, 6.84, 45.14], [7.39, 5.2, 44.6], [8.32, 6.84, 43.69], [4.32, 5.2, 42.78], [6.77, 6.84, 42.33], [5.86, 5.2, 41.41], [4.97, 6.84, 40.47], [7.43, 5.2, 40.06], [8.33, 6.84, 39.12], [4.3, 5.2, 38.19], [6.76, 6.84, 37.77], [5.86, 5.2, 36.84], [4.97, 6.84, 35.9], [7.43, 5.2, 35.49], [8.33, 6.84, 34.55], [4.3, 5.2, 33.65], [6.76, 6.81, 33.22], [5.79, 5.17, 32.25], [4.92, 6.84, 31.4], [7.32, 5.26, 30.89], [8.32, 6.93, 29.94], [4.33, 5.07, 29.04]], "largest_force_eV_per_A": 0.046}, "notes_on_the_results": {"warnings": ["Sc₂O₃'s bare levels, and so the dipole, are those of its partly filled plane, and may be far from a real surface's. So may the line-up, where the crystals hardly bond.", "The joined cell has rearranged, moving an atom of O in Sc₂O₃ by 1.2 Å, and another search could end elsewhere."]}, "run_times": ["structure search with the learned potential PET-MAD and D3 (304 atoms): 771 s on 16 vCPUs (Intel Xeon).", "r²SCAN+rVV10 potentials and edges of a bulk crystal in our DFT code, 2 runs (6 to 40 atoms): 6 to 10 s each on 16 vCPUs (Intel Xeon).", "HSE06 band edges of a bulk crystal in our DFT code (40 atoms): 41 s on 60 vCPUs (AMD EPYC).", "HSE06 band edges of a bulk crystal in our DFT code (6 atoms): 5 s on 16 vCPUs (AMD EPYC).", "r²SCAN+rVV10 relaxation of a slab in our DFT code, 5 runs (144 to 304 atoms): 128 to 1,611 s each on 16 vCPUs (AMD EPYC, Intel Xeon).", "r²SCAN+rVV10 single point of a slab in our DFT code, 5 runs (144 to 304 atoms): 59 to 395 s each on 16 vCPUs (AMD EPYC)."]}